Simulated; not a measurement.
{"series": "Wet etching by OH⁻, with 6 further water molecules: Si(SiH₃)–SiH₃, with H or F on the centre", "what_changes": "the number of F groups on the centre", "about": "These values are gathered from the members' own records, and the series may have further members that aren't given here. A pair of members is compared in the methods that have both. The methods disagree on it if two put it in opposite orders, each by more than any stated margin, and it's otherwise too close to tell if one is within that margin. Signs are counted likewise. A percentage is null where the mean size is within the margin. Agreement between methods doesn't show that they're right.", "quantities": [{"quantity": "the free-energy barrier at 25 °C, in kJ/mol, as the largest rise from the separate reactants, their complex or an intermediate", "methods_and_checks": ["Each cluster is a free molecule, whose name gives the bond that breaks after a dash, or as atoms 1 and 2 of its SMILES, and one step's rate isn't a film's etch rate. The functionals' values are def2-TZVPD single points by PySCF 2.15.1, in SMD water unless another continuum is named, on B3LYP-D4's structures, which a learned potential proposed, and with B3LYP-D4's vibrations. Any CCSD(T) is Psi4 1.11's DLPNO, with MP2's correction to the basis limit and ωB97M-V's solvation. The separate reactants are the cluster alone, and the etchant with its waters, each at 1 mol/L but for water, which is pure. Every method's barrier is along the path whose top is the lowest found by ωB97M-V, though it may start from a minimum beside that path, and every method's highest free energy is on that same path, which needn't be the lowest by the other methods. These calculations missed their check against measurements. ωB97M-V's barriers are 13 kJ/mol (17%) off on average for molecules in water, and order 49 of 53 clearly different pairs rightly, but its differences are about as far off as the measured ones are large. Against films' etch rates it's 27 kJ/mol (30%) off for Si, Ge and their compounds, and 44 (54%) too low for metals' oxides. It orders only 24 of 35 clear pairs of films rightly, and wrongly makes nitride faster than silica in dilute HF, and Ge slower than Si in H₂O₂.", "Water's own path also runs in such a bath, so a barrier above water's doesn't mean that this etchant slows the step."], "members": [{"member": "SiH₂(SiH₃)–SiH₃", "note": "Associative.", "ωB97M-V": 62.3, "PBE0-D3(BJ)": 64.5, "r²SCAN-D4": 65.9, "LC-ωPBE-D3(BJ)": 82.9, "ωB97M-V in C-PCM": 58.6}, {"member": "Si(SiH₃)F₂–SiH₃", "note": "Associative. Its record lists a doubt.", "ωB97M-V": 41.1, "PBE0-D3(BJ)": 37.2, "r²SCAN-D4": 39.3, "LC-ωPBE-D3(BJ)": 56.9, "ωB97M-V in C-PCM": 38.1}], "agreement": {"margin": 4.0, "all methods": {"on_each_member's_sign": {"agree": 2, "disagree": 0}, "on_each_pair's_order": {"agree": 1, "disagree": 0}}, "PBE0-D3(BJ) against ωB97M-V": {"on_each_member's_sign": {"agree": 2, "disagree": 0}, "on_each_pair's_order": {"agree": 1, "disagree": 0}, "mean_difference": -0.85, "mean_absolute_difference_as_percent_of_the_mean_size": 5.9, "mean_absolute_difference_in_changes_between_members_as_percent_of_their_mean_size": 28.8}, "r²SCAN-D4 against ωB97M-V": {"on_each_member's_sign": {"agree": 2, "disagree": 0}, "on_each_pair's_order": {"agree": 1, "disagree": 0}, "mean_difference": 0.9, "mean_absolute_difference_as_percent_of_the_mean_size": 5.2, "mean_absolute_difference_in_changes_between_members_as_percent_of_their_mean_size": 25.5}, "LC-ωPBE-D3(BJ) against ωB97M-V": {"on_each_member's_sign": {"agree": 2, "disagree": 0}, "on_each_pair's_order": {"agree": 1, "disagree": 0}, "mean_difference": 18.2, "mean_absolute_difference_as_percent_of_the_mean_size": 35.2, "mean_absolute_difference_in_changes_between_members_as_percent_of_their_mean_size": 22.6}, "ωB97M-V in C-PCM against ωB97M-V": {"on_each_member's_sign": {"agree": 2, "disagree": 0}, "on_each_pair's_order": {"agree": 1, "disagree": 0}, "mean_difference": -3.35, "mean_absolute_difference_as_percent_of_the_mean_size": 6.5, "mean_absolute_difference_in_changes_between_members_as_percent_of_their_mean_size": 3.3}}}, {"quantity": "the path's highest free energy above the separate reactants at 25 °C, in kJ/mol", "methods_and_checks": ["Each cluster is a free molecule, whose name gives the bond that breaks after a dash, or as atoms 1 and 2 of its SMILES, and one step's rate isn't a film's etch rate. The functionals' values are def2-TZVPD single points by PySCF 2.15.1, in SMD water unless another continuum is named, on B3LYP-D4's structures, which a learned potential proposed, and with B3LYP-D4's vibrations. Any CCSD(T) is Psi4 1.11's DLPNO, with MP2's correction to the basis limit and ωB97M-V's solvation. The separate reactants are the cluster alone, and the etchant with its waters, each at 1 mol/L but for water, which is pure. Every method's barrier is along the path whose top is the lowest found by ωB97M-V, though it may start from a minimum beside that path, and every method's highest free energy is on that same path, which needn't be the lowest by the other methods. These calculations missed their check against measurements. ωB97M-V's barriers are 13 kJ/mol (17%) off on average for molecules in water, and order 49 of 53 clearly different pairs rightly, but its differences are about as far off as the measured ones are large. Against films' etch rates it's 27 kJ/mol (30%) off for Si, Ge and their compounds, and 44 (54%) too low for metals' oxides. It orders only 24 of 35 clear pairs of films rightly, and wrongly makes nitride faster than silica in dilute HF, and Ge slower than Si in H₂O₂.", "Water's own path also runs in such a bath, so a barrier above water's doesn't mean that this etchant slows the step."], "members": [{"member": "SiH₂(SiH₃)–SiH₃", "ωB97M-V": 62.3, "PBE0-D3(BJ)": 64.5, "r²SCAN-D4": 65.9, "LC-ωPBE-D3(BJ)": 82.9, "ωB97M-V in C-PCM": 58.6}, {"member": "Si(SiH₃)F₂–SiH₃", "ωB97M-V": 24.5, "PBE0-D3(BJ)": 32.8, "r²SCAN-D4": 27.3, "LC-ωPBE-D3(BJ)": 29.6, "ωB97M-V in C-PCM": 20.8}], "agreement": {"margin": 4.0, "all methods": {"on_each_member's_sign": {"agree": 2, "disagree": 0}, "on_each_pair's_order": {"agree": 1, "disagree": 0}}, "PBE0-D3(BJ) against ωB97M-V": {"on_each_member's_sign": {"agree": 2, "disagree": 0}, "on_each_pair's_order": {"agree": 1, "disagree": 0}, "mean_difference": 5.25, "mean_absolute_difference_as_percent_of_the_mean_size": 12.1, "mean_absolute_difference_in_changes_between_members_as_percent_of_their_mean_size": 16.1}, "r²SCAN-D4 against ωB97M-V": {"on_each_member's_sign": {"agree": 2, "disagree": 0}, "on_each_pair's_order": {"agree": 1, "disagree": 0}, "mean_difference": 3.2, "mean_absolute_difference_as_percent_of_the_mean_size": 7.4, "mean_absolute_difference_in_changes_between_members_as_percent_of_their_mean_size": 2.1}, "LC-ωPBE-D3(BJ) against ωB97M-V": {"on_each_member's_sign": {"agree": 2, "disagree": 0}, "on_each_pair's_order": {"agree": 1, "disagree": 0}, "mean_difference": 12.9, "mean_absolute_difference_as_percent_of_the_mean_size": 29.6, "mean_absolute_difference_in_changes_between_members_as_percent_of_their_mean_size": 41.0}, "ωB97M-V in C-PCM against ωB97M-V": {"on_each_member's_sign": {"agree": 2, "disagree": 0}, "on_each_pair's_order": {"agree": 1, "disagree": 0}, "mean_difference": -3.7, "mean_absolute_difference_as_percent_of_the_mean_size": 8.5, "mean_absolute_difference_in_changes_between_members_as_percent_of_their_mean_size": 0.0}}}]}